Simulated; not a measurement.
{"series": "Defects on a site of Ga in wurtzite GaN, at the charge -1", "what_changes": "the guest", "about": "These values are gathered from the members' own records, and the series may have further members that aren't given here. A pair of members is compared in the methods that have both. The methods disagree on it if two put it in opposite orders, each by more than any stated margin, and it's otherwise too close to tell if one is within that margin. Signs are counted likewise. A percentage is null where the mean size is within the margin. Agreement between methods doesn't show that they're right.", "quantities": [{"quantity": "the relaxation volume with the Fermi level tied to the valence band's edge, in Å³", "methods_and_checks": ["Plane-wave PAW DFT, from supercells' stresses, with each method on its own lattice. Against measurements, and as a share of their mean size, HSE06 missed the volumes of 12 dopants in Si, Ge, GaAs and diamond by 20% on average, the pressure shifts of 16 levels in Si, Ge, GaAs and InP by 19%, and the traceless dipoles of 6 defects in Si and diamond by 26%, with every clear sign right. Most of those levels' shifts are largely the band's own. No other host was checked, and so no oxide or nitride."], "members": [{"member": "Ag on a site of Ga", "HSE06": 8.1, "DD-r²SCAN": 8.1, "HSEsol": 7.5}, {"member": "Au on a site of Ga", "HSE06": 8.6, "DD-r²SCAN": 8.6, "r²SCAN": 8.6}, {"member": "Be on a site of Ga", "HSE06": -6.9, "DD-r²SCAN": -6.6, "r²SCAN": -7.1}, {"member": "Ca on a site of Ga", "HSE06": 11.2, "DD-r²SCAN": 11.1, "r²SCAN": 11.0, "HSEsol": 10.8}, {"member": "Cd on a site of Ga", "HSE06": 8.7, "DD-r²SCAN": 8.6, "r²SCAN": 8.5}, {"member": "Co on a site of Ga", "HSE06": 2.1, "DD-r²SCAN": 2.1, "r²SCAN": 1.4}, {"member": "Cr on a site of Ga", "HSE06": 4.3, "DD-r²SCAN": 4.5, "HSEsol": 4.0}, {"member": "Cu on a site of Ga", "HSE06": 1.7, "DD-r²SCAN": 1.6, "r²SCAN": 1.2}, {"member": "Fe on a site of Ga", "HSE06": 3.2, "DD-r²SCAN": 3.2, "HSEsol": 2.8}, {"member": "Hg on a site of Ga", "HSE06": 10.0, "DD-r²SCAN": 9.9, "r²SCAN": 10.0}, {"member": "K on a site of Ga", "HSE06": 15.2, "DD-r²SCAN": 15.0, "r²SCAN": 14.8}, {"member": "Li on a site of Ga", "HSE06": 2.6, "DD-r²SCAN": 2.5, "r²SCAN": 1.7}, {"member": "Mg on a site of Ga", "HSE06": 3.1, "DD-r²SCAN": 3.1, "r²SCAN": 2.9}, {"member": "Mn on a site of Ga", "HSE06": 4.5, "DD-r²SCAN": 4.6, "r²SCAN": 3.9}, {"member": "Na on a site of Ga", "HSE06": 8.6, "DD-r²SCAN": 8.3, "r²SCAN": 7.7}, {"member": "Ni on a site of Ga", "HSE06": 1.7, "DD-r²SCAN": 1.8, "r²SCAN": 1.1}, {"member": "Pb on a site of Ga", "HSE06": 16.6, "DD-r²SCAN": 15.9, "r²SCAN": 18.9}, {"member": "Pd on a site of Ga", "HSE06": 6.6, "DD-r²SCAN": 6.7, "r²SCAN": 6.5}, {"member": "Pt on a site of Ga", "HSE06": 6.5, "DD-r²SCAN": 6.7, "r²SCAN": 6.5}, {"member": "Rh on a site of Ga", "HSE06": 6.3, "DD-r²SCAN": 6.5, "r²SCAN": 6.1}, {"member": "Ru on a site of Ga", "HSE06": 7.2, "DD-r²SCAN": 7.4, "r²SCAN": 6.9}, {"member": "Sr on a site of Ga", "HSE06": 15.7, "DD-r²SCAN": 15.6, "r²SCAN": 15.6}, {"member": "Zn on a site of Ga", "HSE06": 2.1, "DD-r²SCAN": 1.9, "r²SCAN": 1.6}, {"member": "a vacancy of Ga", "HSE06": 3.5, "DD-r²SCAN": 3.2, "r²SCAN": 2.3}], "agreement": {"margin": 0.7, "all methods": {"on_each_member's_sign": {"agree": 24, "disagree": 0}, "on_each_pair's_order": {"agree": 244, "disagree": 0, "too_close_to_tell": 32}}, "DD-r²SCAN against HSE06": {"on_each_member's_sign": {"agree": 24, "disagree": 0}, "on_each_pair's_order": {"agree": 246, "disagree": 0, "too_close_to_tell": 30}, "mean_difference": -0.0375, "mean_absolute_difference_as_percent_of_the_mean_size": 2.2, "mean_absolute_difference_in_changes_between_members_as_percent_of_their_mean_size": 4.0}, "r²SCAN against HSE06": {"on_each_member's_sign": {"agree": 21, "disagree": 0}, "on_each_pair's_order": {"agree": 187, "disagree": 0, "too_close_to_tell": 23}, "mean_difference": -0.262, "mean_absolute_difference_as_percent_of_the_mean_size": 6.8, "mean_absolute_difference_in_changes_between_members_as_percent_of_their_mean_size": 9.7}, "HSEsol against HSE06": {"on_each_member's_sign": {"agree": 4, "disagree": 0}, "on_each_pair's_order": {"agree": 6, "disagree": 0}, "mean_difference": -0.425, "mean_absolute_difference_as_percent_of_the_mean_size": 6.3, "mean_absolute_difference_in_changes_between_members_as_percent_of_their_mean_size": 3.2}}}]}